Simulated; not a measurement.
{"property": "how strain changes a point defect's energies", "host": "crystalline InGaZnO4 with Ga and Zn ordered", "formula": "InGaZnO4", "defect": "F on a site of O paired with Li on a site of Zn", "symbol": "F_O–Li_Zn", "method": "Plane-wave PAW DFT, in a supercell of 168 sites with one k-point away from Γ, Gaussian smearing of 0.01 eV and no symmetry, at 0 K and without vibrations, dispersion or spin–orbit coupling. Each charge starts from its own lowest site, structure and spin, which a search of many sites, rebonded shapes and random moves had found in r²SCAN and HSE06, without strain and with an older build. At the charge +1 the start is instead a lower state that another HSE06 run had found. HSE06 relaxed the atoms to 0.005 eV/Å without strain, and to 0.01 at each strain of the series. DD-r²SCAN, r²SCAN and HSEsol each moved the atoms again, without strain. Each method has its own lattice and elastic constants, and its cutoff's middle is 510 eV in HSE06, 570 eV in DD-r²SCAN, 570 eV in r²SCAN and 570 eV in HSEsol. DD-r²SCAN is a dielectric-dependent global hybrid on r²SCAN, whose 24.7% of exact exchange is the inverse of r²SCAN's optical permittivity. Each relaxed cell was searched for lower electronic states, with an open shell's net spin held. A strained one starts from the unstrained structure and magnetic order, so another form may come lower under strain. Dipoles come from the stress less the perfect supercell's, averaged over the defect's own symmetry. Charged formation energies have Kumagai and Oba's correction, with r²SCAN's static permittivity and its slope in the strain. Their dipoles take the band edge's own slope, in place of the program's estimated offset.", "known_error": "Against measurements, and as a share of their mean size, HSE06 missed the volumes of 12 dopants in Si, Ge, GaAs and diamond by 20% on average, the pressure shifts of 16 levels in Si, Ge, GaAs and InP by 19%, and the traceless dipoles of 6 defects in Si and diamond by 26%, with every clear sign right. Most of those levels' shifts are largely the band's own. No other host was checked, and so no oxide or nitride.", "definitions": "Strain and stress are positive in tension. The conventional cell's a lies along x and its b in the plane of x and y, and tensors are listed as xx, yy, zz, yz, xz and xy. The elastic dipole is minus the formation energy's slope in the strain, with the atoms' chemical potentials fixed. The relaxation volume is that energy's slope in the pressure, where 1 Å³ is 6.24 meV/GPa. It's the crystal's change of volume at a fixed number of sites. An atom's listed neighbours are only its nearest, and may leave out bonds that are over about a tenth longer. A charged defect's values depend on where its electrons go, and have the Fermi level tied to the valence band's top unless they name the conduction band. Where a strain splits either edge, dipoles and slopes take its mean, while the series takes the highest valence state and the lowest conduction one. Under biaxial strain the crystal is a film on the named plane with a free face, and under uniaxial stress a bar along the named direction with free sides, both by linear elasticity. The values hold only for the printed form and its copies under the host's symmetry. Any form on an unlike site or along an unlike bond wasn't strained, though it can lie close in energy and have slopes of the other sign.", "notes": ["All the methods share a supercell and k-point that needn't have the host's symmetry. Where an unpaired electron has nearly equal orbitals to choose from, that can pick one or turn the dipole.", "r²SCAN has no value for the charge +2, since a carrier spread over the supercell.", "r²SCAN has no value for the charge +1, since a carrier spread over the supercell."], "host_crystal": {"space_group": "P2/m", "a_b_c_Å": {"HSE06": [5.751, 3.292, 8.862], "DD-r²SCAN": [5.718, 3.272, 8.774], "r²SCAN": [5.758, 3.296, 8.828], "HSEsol": [5.709, 3.269, 8.758]}, "β_in_HSE06_degrees": 103.1, "volume_per_atom_Å3": {"HSE06": 11.67, "DD-r²SCAN": 11.42, "r²SCAN": 11.65, "HSEsol": 11.37}, "bulk_modulus_GPa": {"HSE06": 171, "DD-r²SCAN": 189, "r²SCAN": 176, "HSEsol": 187}, "elastic_constants_in_HSE06_GPa": {"C11": 278, "C12": 146, "C13": 133, "C15": 8, "C22": 283, "C23": 132, "C25": -10, "C33": 206, "C35": 2, "C44": 73, "C46": -11, "C55": 71, "C66": 66}, "band_gap_eV": {"HSE06": 3.03, "DD-r²SCAN": 4.2, "r²SCAN": 1.79, "HSEsol": 3.04}, "gap_under_pressure_meV_per_GPa": {"HSE06": 23.1, "DD-r²SCAN": 23.0, "r²SCAN": 19.7, "HSEsol": 22.7}, "dipole_to_add_per_unit_charge_for_the_conduction_band_in_HSE06_eV": [6.1, 8.3, 1.0, 0.0, 0.0, 0.0]}, "states": [{"charge": 2, "net_spin_μB": 2, "structure_in_HSE06": {"point_group_within_0.04_Å": "1", "in_words": "One Li has 4 O at 1.87 to 2.12 Å and 1 F at 2.05 Å, and lies 0.18 Å from a site of Zn, which in the perfect crystal has 5 neighbours at a mean 2.06 Å. One F has 1 Li at 2.05 Å and 3 In at 2.29 to 2.33 Å, and lies on a site of O, which in the perfect crystal has 4 neighbours at a mean 2.12 Å. The largest moments, in μB, are 0.80 on O and 0.76 on O.", "nearest_atoms_Å": ["Li -0.06 0.03 1.02", "F 0.06 -0.03 -1.02", "O -1.04 1.61 1.27", "O -1.04 -1.67 0.96", "O 2.01 -0.04 1.03", "O -0.10 -0.11 3.14", "In 2.00 -0.04 -2.24", "In -0.98 1.69 -2.19", "In -0.97 -1.75 -2.22"]}, "Bader_charges_and_volumes_in_HSE06": "Li +0.90 e and 3.0 Å³; F -0.82 e and 13.3 Å³; the perfect host's Ga +1.99 e and 8.0 Å³; the perfect host's In +1.98 e and 11.6 Å³; the perfect host's O -1.33 e and 13.1 Å³; the perfect host's Zn +1.35 e and 9.8 Å³", "elastic_dipole_eV": {"HSE06": [5.3, 1.5, 10.4, -0.4, 0.2, 0.0], "DD-r²SCAN": [5.4, 1.8, 11.1, -0.4, -0.1, 0.0], "HSEsol": [5.2, 1.3, 10.4, -0.6, 0.2, 0.1]}, "relaxation_volume_Å3": {"HSE06": 6.6, "DD-r²SCAN": 6.2, "HSEsol": 5.7}, "relaxation_volume_with_the_Fermi_level_at_the_conduction_band_Å3": {"HSE06": 14.0, "DD-r²SCAN": 13.6, "HSEsol": 13.0}, "slopes_of_the_formation_energy": {"meV_per_%_of_biaxial_strain": {"(0 0 1)": {"HSE06": 65, "DD-r²SCAN": 66, "HSEsol": 62}}, "meV_per_%_of_strain_under_uniaxial_stress": {"[1 0 0]": {"HSE06": -2, "DD-r²SCAN": -2, "HSEsol": -5}}}}, {"charge": 1, "net_spin_μB": 1, "structure_in_HSE06": {"point_group_within_0.04_Å": "1", "in_words": "One Li has 4 O at 1.91 to 2.15 Å and 1 F at 2.09 Å, and lies 0.19 Å from a site of Zn, which in the perfect crystal has 5 neighbours at a mean 2.06 Å. One F has 1 Li at 2.09 Å and 3 In at 2.28 to 2.31 Å, and lies on a site of O, which in the perfect crystal has 4 neighbours at a mean 2.12 Å. The largest moments, in μB, are 0.80 on O.", "nearest_atoms_Å": ["Li 0.00 0.04 1.04", "F 0.00 -0.04 -1.04", "O -1.07 1.60 1.28", "O 1.94 -0.04 1.16", "O -1.08 -1.66 0.96", "O -0.18 -0.12 3.18", "In 1.97 -0.04 -2.18", "In -1.01 1.68 -2.19", "In -1.01 -1.74 -2.22"]}, "Bader_charges_and_volumes_in_HSE06": "Li +0.90 e and 3.0 Å³; F -0.82 e and 13.2 Å³", "elastic_dipole_eV": {"HSE06": [2.2, -1.3, 4.3, -0.4, 0.2, 0.2], "DD-r²SCAN": [2.0, -1.4, 4.2, -0.4, 0.2, 0.2], "HSEsol": [1.9, -1.4, 4.1, -0.6, 0.2, 0.2]}, "relaxation_volume_Å3": {"HSE06": 2.3, "DD-r²SCAN": 1.9, "HSEsol": 1.8}, "relaxation_volume_with_the_Fermi_level_at_the_conduction_band_Å3": {"HSE06": 6.0, "DD-r²SCAN": 5.6, "HSEsol": 5.5}, "slopes_of_the_formation_energy": {"meV_per_%_of_biaxial_strain": {"(0 0 1)": {"HSE06": 46, "DD-r²SCAN": 45, "HSEsol": 45}}, "meV_per_%_of_strain_under_uniaxial_stress": {"[1 0 0]": {"HSE06": -6, "DD-r²SCAN": -7, "HSEsol": -7}}}}, {"charge": 0, "net_spin_μB": 0, "structure_in_HSE06": {"point_group_within_0.1_Å": "m", "in_words": "One Li has 3 O at 1.95 to 1.99 Å, 1 F at 2.13 Å and 1 O at 2.18 Å, and lies 0.23 Å from a site of Zn, which in the perfect crystal has 5 neighbours at a mean 2.06 Å. One F has 1 Li at 2.13 Å and 3 In at 2.27 to 2.29 Å, and lies on a site of O, which in the perfect crystal has 4 neighbours at a mean 2.12 Å.", "nearest_atoms_Å": ["Li -0.03 0.00 1.06", "F 0.03 0.00 -1.06", "O -1.04 -1.65 1.26", "O -1.05 1.64 1.26", "O 1.96 0.00 1.13", "O -0.12 0.00 3.24", "In 1.99 0.00 -2.20", "In -0.99 -1.71 -2.20", "In -0.99 1.71 -2.20"]}, "Bader_charges_and_volumes_in_HSE06": "Li +0.90 e and 3.0 Å³; F -0.82 e and 13.4 Å³", "elastic_dipole_eV": {"HSE06": [-0.2, -0.4, -3.0, 0.0, -0.5, 0.0], "DD-r²SCAN": [-0.5, -0.6, -3.8, 0.0, -0.4, 0.0], "r²SCAN": [-0.6, -0.7, -3.4, 0.0, -0.4, 0.0], "HSEsol": [-0.4, -0.5, -3.5, 0.0, -0.5, 0.0]}, "relaxation_volume_Å3": {"HSE06": -1.6, "DD-r²SCAN": -1.8, "r²SCAN": -1.8, "HSEsol": -1.6}, "slopes_of_the_formation_energy": {"meV_per_%_of_biaxial_strain": {"(0 0 1)": {"HSE06": -31, "DD-r²SCAN": -35, "r²SCAN": -29, "HSEsol": -34}}, "meV_per_%_of_strain_under_uniaxial_stress": {"[1 0 0]": {"HSE06": -13, "DD-r²SCAN": -13, "r²SCAN": -11, "HSEsol": -13}}}}], "levels": [{"transition": "(+2/+1)", "notes": ["In HSE06 and HSEsol it lies outside the gap."], "above_the_valence_band_eV": {"HSE06": -0.08, "DD-r²SCAN": 0.46, "HSEsol": -0.2}, "growth_of_its_distance_from_the_valence_band_meV_per_GPa": {"HSE06": -27, "DD-r²SCAN": -27, "HSEsol": -24}, "growth_of_its_distance_from_the_conduction_band_meV_per_GPa": {"HSE06": 50, "DD-r²SCAN": 50, "HSEsol": 47}}, {"transition": "(+1/0)", "above_the_valence_band_eV": {"HSE06": 0.38, "DD-r²SCAN": 0.97, "HSEsol": 0.23}, "growth_of_its_distance_from_the_valence_band_meV_per_GPa": {"HSE06": -24, "DD-r²SCAN": -23, "HSEsol": -22}, "growth_of_its_distance_from_the_conduction_band_meV_per_GPa": {"HSE06": 47, "DD-r²SCAN": 46, "HSEsol": 45}}], "agreement_of_the_methods": "Each of the defect's volumes and slopes has 3 to 4 methods. Of the 13 that aren't close to zero, they agree on every sign, and their range is a median 11% of the largest size. They agree on the order of the charges' volumes.", "series_in_HSE06": {"hydrostatic_pressure": {"volume_change_%": [-1.5, 0.0, 1.5], "pressure_GPa": [2.68, 0.0, -2.45], "band_gap_eV": [3.092, 3.032, 2.974], "charge_+2": {"change_in_formation_energy_meV": [98, 0, -105], "the_same_at_the_conduction_band_meV": [217, 0, -222], "mean_distance_from_Li_to_its_3_nearest_O_Å": [1.95, 1.97, 1.992], "mean_distance_from_F_to_its_1_nearest_Li_Å": [2.021, 2.054, 2.09]}, "charge_+1": {"change_in_formation_energy_meV": [31, 0, -41], "the_same_at_the_conduction_band_meV": [90, 0, -100], "mean_distance_from_Li_to_its_3_nearest_O_Å": [1.935, 1.954, 1.974], "mean_distance_from_F_to_its_1_nearest_Li_Å": [2.05, 2.088, 2.13]}, "charge_0": {"change_in_formation_energy_meV": [-32, 0, 19], "mean_distance_from_Li_to_its_3_nearest_O_Å": [1.941, 1.96, 1.98], "mean_distance_from_F_to_its_1_nearest_Li_Å": [2.086, 2.126, 2.175]}, "(+2/+1)_above_the_valence_band_eV": [-0.144, -0.076, -0.012], "notes": ["At -1.5%, 0 and +1.5%, (+2/+1) lies in the valence band, so the charge +2 isn't stable in the gap there, though the supercell holds it."], "(+1/0)_above_the_valence_band_eV": [0.321, 0.384, 0.445]}, "biaxial_strain_on_(0 0 1)": {"strain_%": [-2.0, -1.0, 0.0, 1.0, 2.0], "stress_GPa": [-5.47, -2.64, 0.0, 2.47, 4.77], "volume_change_per_unit_strain": 0.71, "band_gap_eV": [3.303, 3.166, 3.032, 2.904, 2.783], "rise_of_the_valence_top_beyond_its_mean_slope_meV": [0, 0, 0, -1, -5], "charge_+2": {"change_in_formation_energy_meV": [-106, -56, 0, 62, 122], "the_same_at_the_conduction_band_meV": [435, 211, 0, -194, -377], "mean_distance_from_Li_to_its_3_nearest_O_Å": [1.916, 1.943, 1.97, 1.997, 2.026], "mean_distance_from_F_to_its_1_nearest_Li_Å": [2.163, 2.096, 2.054, 2.024, 1.989]}, "charge_+1": {"change_in_formation_energy_meV": [-86, -45, 0, 46, 88], "the_same_at_the_conduction_band_meV": [185, 89, 0, -83, -162], "mean_distance_from_Li_to_its_3_nearest_O_Å": [1.9, 1.928, 1.954, 1.981, 2.009], "mean_distance_from_F_to_its_1_nearest_Li_Å": [2.198, 2.132, 2.088, 2.051, 2.018]}, "charge_0": {"change_in_formation_energy_meV": [58, 30, 0, -32, -68], "mean_distance_from_Li_to_its_3_nearest_O_Å": [1.905, 1.933, 1.96, 1.987, 2.014], "mean_distance_from_F_to_its_1_nearest_Li_Å": [2.218, 2.167, 2.126, 2.086, 2.05]}, "(+2/+1)_above_the_valence_band_eV": [-0.056, -0.065, -0.076, -0.093, -0.11], "notes": ["At -2%, -1%, 0, +1% and +2%, (+2/+1) lies in the valence band, so the charge +2 isn't stable in the gap there, though the supercell holds it."], "(+1/0)_above_the_valence_band_eV": [0.527, 0.459, 0.384, 0.306, 0.228]}, "uniaxial_stress_along_[1 0 0]": {"strain_%": [-1.0, 0.0, 1.0], "stress_GPa": [-1.73, 0.0, 1.7], "volume_change_per_unit_strain": 0.24, "band_gap_eV": [3.063, 3.032, 3.002], "charge_+2": {"change_in_formation_energy_meV": [2, 0, -5], "the_same_at_the_conduction_band_meV": [63, 0, -66], "mean_distance_from_Li_to_its_3_nearest_O_Å": [1.959, 1.97, 1.982], "mean_distance_from_F_to_its_1_nearest_Li_Å": [2.068, 2.054, 2.041]}, "charge_+1": {"change_in_formation_energy_meV": [5, 0, -7], "the_same_at_the_conduction_band_meV": [36, 0, -37], "mean_distance_from_Li_to_its_3_nearest_O_Å": [1.943, 1.954, 1.966], "mean_distance_from_F_to_its_1_nearest_Li_Å": [2.101, 2.088, 2.074]}, "charge_0": {"change_in_formation_energy_meV": [12, 0, -14], "mean_distance_from_Li_to_its_3_nearest_O_Å": [1.949, 1.96, 1.971], "mean_distance_from_F_to_its_1_nearest_Li_Å": [2.141, 2.126, 2.109]}, "(+2/+1)_above_the_valence_band_eV": [-0.073, -0.076, -0.079], "notes": ["At -1%, 0 and +1%, (+2/+1) lies in the valence band, so the charge +2 isn't stable in the gap there, though the supercell holds it."], "(+1/0)_above_the_valence_band_eV": [0.391, 0.384, 0.378]}}, "run_times": ["HSE06 relaxation and search for lower states of the perfect supercell, in the DFT code (168 atoms): 39 s on one H100.", "HSE06 relaxation and search for lower states, in the DFT code, 2 runs (168 atoms): 51 to 54 s each on one H100.", "HSE06 relaxations and searches for lower states under strain of the perfect supercell, in the DFT code, 3 runs (168 atoms): 62 to 110 s each on one H200.", "HSE06 relaxations and searches for lower states under strain, in the DFT code, 2 runs (168 atoms): 193 to 272 s each on one H200.", "HSE06 relaxations and searches for lower states under strain, in the DFT code (168 atoms): 271 s on one H100.", "HSE06 relaxation and search for lower states, in the DFT code (168 atoms): 31 s on one H200.", "DD-r²SCAN relaxation and search for lower states of the perfect supercell, in the DFT code (168 atoms): 48 s on one H200.", "DD-r²SCAN relaxation and search for lower states, in the DFT code, 2 runs (168 atoms): 49 to 59 s each on one H200.", "DD-r²SCAN relaxation and search for lower states, in the DFT code (168 atoms): 60 s on one H100.", "r²SCAN relaxation and search for lower states of the perfect supercell, in the DFT code (168 atoms): 88 s on 16 vCPUs (AMD EPYC).", "r²SCAN relaxation and search for lower states, in the DFT code, 3 runs (168 atoms): 103 to 925 s each on 16 vCPUs (AMD EPYC, AMD EPYC 9755).", "HSEsol relaxation and search for lower states of the perfect supercell, in the DFT code (168 atoms): 53 s on one H200.", "HSEsol relaxation and search for lower states, in the DFT code, 2 runs (168 atoms): 52 to 78 s each on one H200.", "HSEsol relaxation and search for lower states, in the DFT code (168 atoms): 53 s on one H100."]}